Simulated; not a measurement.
{"formula": "RbK2CmV2O8", "space_group": "P-3m1", "property": "effective masses", "method": {"name": "r²SCAN without spin–orbit coupling or phonons, as the bare bands' conductivity masses, averaged over each edge's carriers at 300 K", "program": "The DFT code and BoltzTraP2 26.3.1"}, "notes": ["A carrier's mass is the harmonic mean over directions.", "The distance to the next band is the least at one k-point, among the states within 0.1 eV of the edge.", "The masses are averaged over magnetic domains.", "The moments are held in their order, which a real crystal may have lost at 300 K. Another order, even of nearly the same energy, can halve or double a heavy mass.", "Values are capped at 50 mₑ. A heavier mass is only rough, and the interpolation's noise can make it far too light.", "In reality an actinide's 5f bands are much changed by spin–orbit coupling and by correlation, which are left out, so the figures for any edge that is made of them are only a rough guide.", "The remaining notes are on the crystal's structure and ground state.", "Nearly all the compounds of Cm from which the hull is built are copies of like elements' compounds, so a missing competing phase is likelier than usual.", "The gap in r²SCAN is typically 20 to 30% too narrow, by our tests.", "With spin–orbit coupling a gap in r²SCAN is usually too narrow, so it needn't be nearer the real one than the gap without.", "r²SCAN can choose the wrong magnetic order, or give one to a crystal that really has none."], "caution": "Some of these results are doubtful; see the notes after them.", "structure": {"cell": {"a": 6.021, "c": 7.688}, "sites": [["Rb", "1a", 0, 0, 0], ["K", "2d", "1/3", "2/3", 0.3105], ["Cm", "1b", 0, 0, 0.5], ["V", "2d", "1/3", "2/3", 0.7608], ["O", "2d", "1/3", "2/3", 0.9753], ["O", "6i", 0.1777, 0.8223, 0.6808]], "relaxed_in": "r²SCAN", "starting_structure": "a guess, made by putting other elements into another crystal's structure, with its cell estimated from like compounds, by learned potentials and a fit to DFT's volumes"}, "values": {"electron_mass_mₑ": 2.1, "electron_masses_by_direction_mₑ": {"in the ab plane": 1.6, "along c": 4.1}, "electron_density_of_states_mass_mₑ": 2.7, "effective_density_of_conduction_states_at_300_K_per_cm3": 1.1e+20, "distance_to_the_next_conduction_band_of_its_spin_eV": 0.0, "hole_mass_mₑ": 9.5, "hole_masses_by_direction_mₑ": {"in the ab plane": 6.3, "along c": "over 50"}, "hole_density_of_states_mass_mₑ": 12, "effective_density_of_valence_states_at_300_K_per_cm3": 9.9e+20, "distance_to_the_next_valence_band_of_its_spin_eV": 0.05}, "ground_state": {"method": "r²SCAN", "program": "dft", "energy_above_hull_meV_per_atom": 10, "magnetic_order": "antiferromagnetic"}, "notes_on_the_results": {"notes": ["Holes: 6.35 mₑ in the ab plane and 1100 along c, with a harmonic mean of 9.50. Their density-of-states mass, with all bands and valleys, is 11.6 mₑ. At the edge's own wavevector, the next band of its spin lies 0.08 eV lower. Among the states within 0.1 eV of the edge, that vertical distance falls to about 0.05 eV.", "The magnetic cell is twice as large as the crystal's primitive cell. That folds the bands, so the next band can be the same one, brought from another wavevector."], "on_the_method": {"known_error": "We have no test on magnets or on bands as narrow as its holes', whose masses depend strongly on the functional, and whose real carriers often hop as small polarons."}}, "run_times": {"this_property": ["r²SCAN single point with band energies, 6 runs (28 atoms, 72 k-points, spin-polarised): from 22 s (bands at 1 k-point) to 10 min (bands at 320 k-points) on 16 vCPUs, summing to 26 min.", "BoltzTraP2, band interpolation and Boltzmann transport (28 atoms, 24 bands, 422 irreducible k-points): 6 s on 4 vCPUs (AMD EPYC).", "Together these used 7.1 vCPU-hours."]}}